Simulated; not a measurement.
{"formula": "La2TcO5", "space_group": "I4/m", "property": "effective masses", "method": {"name": "r²SCAN without spin–orbit coupling or phonons, as the bare bands' conductivity masses, averaged over each edge's carriers at 300 K", "program": "The DFT code and BoltzTraP2 26.3.1"}, "notes": ["A carrier's mass is the harmonic mean over directions.", "The distance to the next band is the least at one k-point, among the states within 0.1 eV of the edge.", "Coordinates of k are in the reciprocal axes of the conventional cell."], "caution": "Some of these results are doubtful; see the notes after them.", "values": {"electron_mass_mₑ": 7.5, "electron_masses_by_direction_mₑ": {"in the ab plane": 8.5, "along c": 6.0}, "electron_density_of_states_mass_mₑ": 11, "effective_density_of_conduction_states_at_300_K_per_cm3": 9.3e+20, "conduction_bottom_at": "Γ", "distance_to_the_next_conduction_band_eV": 0.4, "hole_mass_mₑ": 4.3, "hole_masses_by_direction_mₑ": {"in the ab plane": 14, "along c": 1.8}, "hole_density_of_states_mass_mₑ": 15, "effective_density_of_valence_states_at_300_K_per_cm3": 1.5e+21, "valence_top_at": "near k = (0.48, 0.48, 0.41)", "distance_to_the_next_valence_band_eV": 0.0}, "structure": {"cell": {"a": 8.953, "c": 5.957}, "sites": [["La", "8h", 0.1033, 0.3156, 0], ["Tc", "4e", 0, 0, 0.3166], ["O", "4d", 0, 0.5, 0.25], ["O", "16i", 0.0948, 0.8139, 0.2466]], "relaxed_in": "r²SCAN", "starting_structure": "a guess, made by putting other elements into another crystal's structure, and relaxing or resizing it with learned potentials"}, "ground_state": {"method": "r²SCAN", "program": "dft", "energy_above_hull_meV_per_atom": 0, "magnetic_order": "none"}, "notes_on_the_results": {"notes": ["With spin–orbit coupling the conduction bottom is at a point near k = (0, 0, 0.19), so the electrons' masses may differ from these.", "The gap of these bands, 0.99 eV, is well under HSE06's with spin–orbit coupling, 1.90, so their edges may be other states than the real ones, or have other shapes.", "The remaining notes are on the crystal's structure and ground state.", "At its size, the gap in r²SCAN is typically 20 to 40% too narrow, by our tests, and can be under half the real one."], "on_the_method": {"known_error": "We have no test on bands as narrow as its electrons' and holes', whose masses depend strongly on the functional, and whose real carriers often hop as small polarons."}}, "run_times": {"this_property": ["r²SCAN single point with band energies, 5 runs (16 atoms, 96 k-points): from 11 s (bands at 268 k-points) to 27 s (bands at 320 k-points) on 16 vCPUs, summing to 86 s.", "r²SCAN single point with band energies (16 atoms, 96 k-points, bands at 2 k-points): 24 s on 4 vCPUs (Intel Xeon).", "BoltzTraP2, band interpolation and Boltzmann transport (16 atoms, 4 bands, 545 irreducible k-points): 4 s on 4 vCPUs (AMD EPYC).", "Together these used 25 vCPU-minutes."]}}